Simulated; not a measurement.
{"formula": "Sr3BiGaO6", "space_group": "P2_1/c", "property": "band gap", "method": {"name": "HSE06, without phonons or spin–orbit coupling, but for the values that name the coupling", "program": "dft", "known_error": "In our tests on 56 compounds of Tl, Pb or Bi, HSE06 without spin–orbit coupling missed the measured gap by 0.5 eV on average, and was usually too wide."}, "notes": ["The change that spin–orbit coupling makes to the gap is from HSE06 made self-consistent with it.", "HSE06's band edges weren't searched for again with the coupling, so its gap with that may really be narrower.", "In our tests on 16 gaps under 4 eV, HSE06 with the coupling was 0.2 eV narrower than measured on average, and it can be 1 eV narrower in an ionic crystal.", "Coordinates of k are in the reciprocal axes of the conventional cell."], "caution": "The crystal's structure or ground state is in some doubt; see the notes after the results.", "structure": {"cell": {"a": 5.327, "b": 23.717, "c": 7.536, "beta": 134.71}, "sites": [["Sr", "4e", 0.233, 0.1736, 0.2284], ["Sr", "4e", 0.236, 0.1744, 0.7297], ["Sr", "4e", 0.2543, 0.5574, 0.2625], ["Bi", "4e", 0.2573, 0.559, 0.7443], ["Ga", "4e", 0.2659, 0.7395, 0.2699], ["O", "4e", 0.1542, 0.063, 0.1478], ["O", "4e", 0.2333, 0.2492, 0.9795], ["O", "4e", 0.2621, 0.6571, 0.2655], ["O", "4e", 0.2662, 0.7494, 0.5202], ["O", "4e", 0.2817, 0.6462, 0.782], ["O", "4e", 0.3297, 0.052, 0.7435]], "relaxed_in": "r²SCAN", "starting_structure": "a guess, made by putting other elements into another crystal's structure, and relaxing or resizing it with learned potentials"}, "values": {"band_gap_eV": 3.47, "gap_type": "indirect", "valence_top_at": "zone-boundary point k = (0, 0.5, 0)", "conduction_bottom_at": "zone-boundary point k = (0.5, 0, 0)", "least_direct_gap_eV": 3.79, "least_direct_gap_at": "zone-boundary point k = (0.5, 0, 0)", "band_gap_with_spin_orbit_eV": 3.25, "least_direct_gap_with_spin_orbit_eV": 3.55}, "ground_state": {"method": "r²SCAN", "program": "dft", "energy_above_hull_meV_per_atom": 0, "band_gap_eV": 2.54, "band_gap_with_spin_orbit_eV": 2.31, "magnetic_order": "none"}, "notes_on_the_results": {"notes": ["The remaining notes are on the crystal's structure and ground state.", "The ground state's band edges weren't searched for again with spin–orbit coupling, so its gap with that may be too wide."]}, "run_times": {"this_property": ["HSE06 single point with band energies, 2 runs (44 atoms): 38 s (12 k-points, bands at 2 k-points) and 47 s (18 k-points, bands at 8 k-points) on 32 vCPUs (AMD EPYC).", "HSE06+SOC single point with band energies (44 atoms, 12 k-points, bands at 2 k-points): 4.5 min on 32 vCPUs (AMD EPYC).", "Together these used 3.1 vCPU-hours."]}}